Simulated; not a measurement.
{"material": "Amm2 BaTiO₃(100) on Pm-3m PbTiO₃(100)", "family": "junctions of semiconductors and insulators", "design": {"substrate": "PbTiO3 Pm-3m", "film": "BaTiO3 Amm2", "fit": 1}, "method": "One abrupt interface between two stoichiometric slabs in vacuum, at 0 K, with the film strained to the substrate. Indices are on the axes of each space group's standard setting. Each crystal was relaxed beforehand in r²SCAN+rVV10 in VASP. The learned potential PET-MAD ranked its faces and endings, and with D3 chose the arrangement, and but for magnetic metals and some other magnets set the film's thinning and inner displacements and each slab's far face, which DFT holds as they are. r²SCAN+rVV10 in our DFT code (PAW, 480 eV, dipole correction) relaxed up to 6 Å on each side of the interface, and the same atoms of each slab alone, for up to three pairs of endings. The values are those of the pair with the highest work of separation less the cost of its two cuts, which is the potential's less what the bare slabs gain in DFT. Band edges are those of the unstrained bulk crystals in HSE06, plus any spin–orbit shift from r²SCAN in VASP, lined up by the atoms' potentials in each slab's middle, and followed to the interface along any field there.", "check_against_measurements": {"summary": "The valence offsets were compared with published measurements on 103 pairs, whatever face was measured, and the conduction offsets on 40, many of them derived from measured gaps. They were 0.91 and 0.93 eV off (root mean square). Half of the valence offsets were within 0.38 eV, but 19 missed by over 1 eV, and the worst by 3.9 eV. Sorted afterwards, those with a face that is said to be made neutral by a partly filled plane, or with a warning of a field, did no better than predicting no change, and those with a gap of over 6 eV were about 1.2 eV off. The work and the dipole are unchecked. About a fifth of the library was added after this comparison: most of its magnets, ordered alloys and semimetals, every crystal of over 24 atoms, and those with Pr, Nd or a noble gas.", "properties": {"valence offset": {"bar": "missed, with a mean error in a change of 0.92 eV, against a bar of 0.35 and 1.76 for predicting no change", "least_change_taken_as_resolved": "0.95 eV"}, "conduction offset": {"bar": "missed, with a mean error in a change of 0.70 eV, against a bar of 0.35 and 1.42 for predicting no change", "least_change_taken_as_resolved": "0.95 eV"}}}, "warnings": ["Nothing tests how far the two crystals would react in time, or whether this interface could be grown. Other faces, endings or oxygen contents can give very different values."], "caution": "Some of these results are doubtful; see the notes after them.", "substrate": {"formula": "PbTiO3", "space_group": "Pm-3m", "lattice_lengths_A": [3.93, 3.93, 3.93], "face": "(100)", "cells_in_the_ending": 1, "outer_planes_before_relaxing": "TiO₂, PbO at 2.0 Å", "on_the_relaxed_bare_face": "each element's outermost atom lies at a depth of 0.0 Å for O, 0.1 Å for Ti and 1.8 Å for Pb", "hse06_gap_eV": 2.71, "r2scan_rvv10_gap_without_spin_orbit_coupling_eV": 1.91, "spin_orbit_coupling_included": true, "bare_ionisation_energy_eV": 6.32, "bare_electron_affinity_eV": 3.61}, "film": {"formula": "BaTiO3", "space_group": "Amm2", "lattice_lengths_A": [3.972, 5.668, 5.683], "face": "(100)", "cells_in_the_ending": 1, "outer_planes_before_relaxing": "BaO, TiO₂ at 2.0 Å", "on_the_relaxed_bare_face": "each element's outermost atom lies at a depth of 0.0 Å for O, 0.0 Å for Ba and 1.9 Å for Ti", "note": "The lattice lengths are the unstrained crystal's, and the bare levels the strained film's.", "hse06_gap_eV": 3.52, "r2scan_rvv10_gap_without_spin_orbit_coupling_eV": 2.44, "spin_orbit_coupling_included": true, "bare_ionisation_energy_eV": 3.69, "bare_electron_affinity_eV": 0.17}, "fit": "1 cell of BaTiO₃(100) on 1 of PbTiO₃(100), with [01-1] along [010], in 15.4 Å² and 50 atoms; the film is strained by −2.0% and −2.2% in the plane and +4.7% along its normal", "values": {"valence_offset_eV": -0.64, "conduction_offset_eV": 0.17, "work_of_separation_J_per_m2": 2.53, "shortest_distance_across_A": 2.02, "interface_dipole_eV": -3.27, "alignment": "straddling (type I), with the lower conduction edge in PbTiO₃ and the higher valence edge in PbTiO₃"}, "standard_errors": {"work_of_separation_J_per_m2": 0.05, "valence_offset_eV": 0.03, "conduction_offset_eV": 0.03, "interface_dipole_eV": 1.89, "shortest_distance_across_A": 0.01}, "definitions": {"valence_offset_eV": "The film's valence edge less the substrate's.", "conduction_offset_eV": "The film's conduction edge less the substrate's.", "work_of_separation_J_per_m2": "The energy to part the interface into two relaxed slabs, with the film still strained.", "shortest_distance_across_A": "The shortest distance between an atom of the substrate and one of the film.", "interface_dipole_eV": "How far joining raises the film's levels against the substrate's, from where a common vacuum level puts them.", "standard_errors": "Rough allowances for tied endings, a field in a slab, charge in r²SCAN's bands or a semimetal's gap on the k-mesh. They aren't statistical, and leave out the method's own error."}, "search": ["the learned potential PET-MAD, with D3's dispersion, relaxed 32 placings of 4 pairs of endings, and has a work of separation of 2.54 J/m² for this one", "PbTiO₃ ends, before relaxing and in one cell of its face, in TiO₂, PbO at 2.0 Å", "BaTiO₃ ends, before relaxing and in one cell of its face, in BaO, TiO₂ at 2.0 Å"], "other_endings": ["in the same DFT with BaTiO₃ ending in TiO₂, BaO at 2.0 Å, which ranks 0.10 J/m² behind: valence offset −0.59 eV, conduction offset +0.22 eV, dipole +0.51 eV and work of separation 2.42 J/m², with a bare ionisation energy of 7.41 eV for BaTiO₃ and Ti–O nearest across (its joined cell's furthest atom, of O, moved 0.35 Å; less sure, for a field in a slab and states deep in a bare slab's gap)", "in the same DFT with PbTiO₃ ending in PbO, TiO₂ at 2.0 Å and BaTiO₃ ending in TiO₂, BaO at 2.0 Å, which ranks 0.30 J/m² behind: valence offset −0.52 eV, conduction offset +0.29 eV, dipole +1.69 eV and work of separation 2.21 J/m², with a bare ionisation energy of 5.20 eV for PbTiO₃, a bare ionisation energy of 7.41 eV for BaTiO₃ and Ti–O nearest across (its joined cell's furthest atom, of Ti, moved 0.23 Å; less sure, for a field in a slab and states deep in a bare slab's gap)", "another pair of endings ties with the first, in this ranking or in the potential's alone, so its values could have come first"], "bonding": "shortest distance across 2.02 Å (O–Ti, the film's atom first); contacts within 1.17 times their covalent radii and 0.7 Å of both atoms' shortest: O–Ti 6.5 per nm² at 2.02 Å, Ba–O 25.9 per nm² at 2.77–2.86 Å", "structure": {"cell_A": [[3.93, 0.0, 0.0], [0.0, 3.93, 0.0], [0.0, 0.0, 51.2]], "symbols": "Pb O Ti O O Pb O Ti O O Pb O Ti O O Pb O Ti O O Pb O Ti O O Ti O O Ba O Ti O O Ba O Ti O O Ba O Ti O O Ba O Ti O O Ba O", "substrate_atoms": 25, "positions_from_the_learned_potential_A": [[0.44, 0.05, 6.64], [1.83, 1.96, 6.62], [2.09, 1.99, 8.5], [3.89, 1.93, 8.54], [1.84, 3.92, 8.51], [0.21, 0.03, 10.55], [1.88, 1.95, 10.52], [1.96, 1.96, 12.48], [0.0, 1.96, 12.48], [1.96, 0.0, 12.48], [0.0, 0.0, 14.44], [1.96, 1.96, 14.44], [1.96, 1.96, 16.41], [0.0, 1.96, 16.41], [1.96, 0.0, 16.41], [0.0, 0.0, 18.37], [1.96, 1.96, 18.37], [1.88, 2.0, 20.33], [0.04, 1.94, 20.31], [2.04, 3.91, 20.33], [3.71, 0.06, 22.31], [2.06, 1.94, 22.3], [1.87, 2.01, 24.27], [0.04, 1.94, 24.27], [2.02, 3.91, 24.25], [2.03, 2.04, 44.45], [3.86, 1.92, 44.57], [1.92, 3.86, 44.58], [0.02, 0.02, 42.62], [1.95, 1.96, 42.55], [2.01, 2.03, 40.52], [3.9, 1.95, 40.53], [1.95, 3.9, 40.53], [0.01, 0.03, 38.54], [1.96, 1.96, 38.53], [2.02, 2.04, 36.46], [3.89, 1.92, 36.45], [1.92, 3.89, 36.45], [0.01, 0.03, 34.38], [1.96, 1.96, 34.37], [2.02, 2.04, 32.3], [3.89, 1.92, 32.3], [1.92, 3.89, 32.3], [3.93, 0.02, 30.3], [1.96, 1.96, 30.29], [1.92, 2.01, 28.29], [0.03, 1.95, 28.28], [1.98, 3.91, 28.28], [3.91, 0.02, 26.28], [1.97, 1.96, 26.27]], "relaxed_positions_A": [[0.44, 0.05, 6.64], [1.83, 1.96, 6.62], [2.09, 1.99, 8.5], [3.89, 1.93, 8.54], [1.84, 3.92, 8.51], [0.21, 0.03, 10.55], [1.88, 1.95, 10.52], [1.96, 1.96, 12.48], [0.0, 1.96, 12.48], [1.96, 0.0, 12.48], [0.0, 0.0, 14.44], [1.96, 1.96, 14.44], [1.96, 1.96, 16.41], [0.0, 1.96, 16.41], [1.96, 0.0, 16.41], [0.0, 0.0, 18.37], [1.96, 1.96, 18.37], [1.89, 2.0, 20.33], [0.04, 1.94, 20.32], [2.03, 3.91, 20.33], [3.73, 0.07, 22.3], [2.05, 1.93, 22.31], [1.89, 2.01, 24.27], [0.04, 1.94, 24.28], [2.02, 3.91, 24.26], [2.03, 2.04, 44.46], [3.86, 1.91, 44.59], [1.92, 3.85, 44.59], [0.02, 0.02, 42.63], [1.96, 1.96, 42.56], [2.01, 2.03, 40.53], [3.9, 1.95, 40.54], [1.95, 3.9, 40.54], [0.02, 0.03, 38.55], [1.96, 1.96, 38.54], [2.02, 2.04, 36.47], [3.9, 1.92, 36.47], [1.92, 3.88, 36.46], [0.02, 0.03, 34.39], [1.96, 1.96, 34.38], [2.02, 2.04, 32.32], [3.9, 1.92, 32.31], [1.92, 3.88, 32.31], [3.93, 0.02, 30.3], [1.96, 1.96, 30.31], [1.94, 2.0, 28.29], [0.02, 1.96, 28.3], [1.97, 3.91, 28.3], [3.92, 0.01, 26.28], [1.97, 1.96, 26.29]], "largest_force_eV_per_A": 0.064}, "notes_on_the_results": {"warnings": ["The slab of BaTiO₃ carries a field, by which its levels are put 0.15 eV higher at the interface than in its middle. The values are less sure for that."]}, "run_times": ["structure search with the learned potential PET-MAD and D3 (50 atoms): 303 s on 16 vCPUs (AMD EPYC).", "r²SCAN+rVV10 potentials and edges of a bulk crystal in our DFT code, 2 runs (5 atoms): 7 to 17 s each on 16 vCPUs (AMD EPYC, Intel Xeon).", "HSE06 band edges of a bulk crystal in our DFT code, 2 runs (5 atoms): 5 to 19 s each on 16 vCPUs (AMD EPYC, Intel Xeon).", "r²SCAN+rVV10 relaxation of a slab in our DFT code, 7 runs (25 to 50 atoms): 21 to 156 s each on 16 vCPUs (AMD EPYC, Intel Xeon).", "r²SCAN+rVV10 single point of a slab in our DFT code, 7 runs (25 to 50 atoms): 9 to 56 s each on 16 vCPUs (AMD EPYC, Intel Xeon)."]}